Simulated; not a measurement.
{"series": "On α-AlF₃(01-12) at its sixfold site, one Al atom takes one py after another", "what_changes": "their number", "about": "These values are gathered from the members' own records, and the series may have further members that aren't given here. A pair of members is compared in the methods that have both. The methods disagree on it if two put it in opposite orders, each by more than any stated margin, and it's otherwise too close to tell if one is within that margin. Signs are counted likewise. A percentage is null where the mean size is within the margin. Agreement between methods doesn't show that they're right.", "quantities": [{"quantity": "the energy to take up the last ligand, in eV", "methods_and_checks": ["A model of a step in thermal atomic layer etching. Materials and reagents are varied systematically, so this pair needn't be a known or workable etch. Each value is the energy of its equation's right side less the left, so a large positive one is a very unfavourable step. What isn't in square brackets is a gas. Each gas is the one written molecule, though some would condense or form dimers, as those of Al and Ga do strongly. Plane-wave PAW DFT, with no zero-point terms. Learned potentials proposed the structures, r²SCAN+rVV10 converged them, and any other method is a single point on those. RPBE has no dispersion term, so can put a state that dispersion binds, as it does a large adsorbed molecule, far too high. This sort of step hasn't been checked against measurements on surfaces. With two or more ligands on the atom, one search alone can miss a far lower form. "], "members": [{"member": "1", "note": "[surface] + pyridine → [Al with 1 py]. With 1 py, 1 of the surface's own F has gone to a new site, and that state's energy includes this, on which the methods can differ much. py is pyridine. By a learned potential, the surface with 1 py on its Al atom is metastable by about 0.4 eV.", "r²SCAN+rVV10": -1.95, "HSE06-D3(BJ)": -1.83, "rev-vdW-DF2": -1.74, "RPBE": -0.84, "ωB97M-V": -1.91}, {"member": "2", "note": "[Al with 1 py] + pyridine → [Al with 2 py]. With 1 py, 1 of the surface's own F has gone to a new site, and that state's energy includes this, on which the methods can differ much. With 2 py, the Al atom has moved 2.8 Å from its site, and is already partly removed. py is pyridine. By a learned potential, the surface with 2 py on its Al atom is metastable by about 1.4 eV.", "r²SCAN+rVV10": -0.52, "HSE06-D3(BJ)": -0.55, "rev-vdW-DF2": -0.61, "RPBE": -0.27, "ωB97M-V": -0.54}], "agreement": {"margin": 0.03, "all methods but RPBE": {"on_each_member's_sign": {"agree": 2, "disagree": 0}, "on_each_pair's_order": {"agree": 1, "disagree": 0}}, "all methods": {"on_each_member's_sign": {"agree": 2, "disagree": 0}, "on_each_pair's_order": {"agree": 1, "disagree": 0}}, "HSE06-D3(BJ) against r²SCAN+rVV10": {"on_each_member's_sign": {"agree": 2, "disagree": 0}, "on_each_pair's_order": {"agree": 1, "disagree": 0}, "mean_difference": 0.045, "mean_absolute_difference_as_percent_of_the_mean_size": 6.1, "mean_absolute_difference_in_changes_between_members_as_percent_of_their_mean_size": 10.5}, "rev-vdW-DF2 against r²SCAN+rVV10": {"on_each_member's_sign": {"agree": 2, "disagree": 0}, "on_each_pair's_order": {"agree": 1, "disagree": 0}, "mean_difference": 0.06, "mean_absolute_difference_as_percent_of_the_mean_size": 12.1, "mean_absolute_difference_in_changes_between_members_as_percent_of_their_mean_size": 21.0}, "ωB97M-V against r²SCAN+rVV10": {"on_each_member's_sign": {"agree": 2, "disagree": 0}, "on_each_pair's_order": {"agree": 1, "disagree": 0}, "mean_difference": 0.01, "mean_absolute_difference_as_percent_of_the_mean_size": 2.4, "mean_absolute_difference_in_changes_between_members_as_percent_of_their_mean_size": 4.2}, "RPBE against r²SCAN+rVV10": {"on_each_member's_sign": {"agree": 2, "disagree": 0}, "on_each_pair's_order": {"agree": 1, "disagree": 0}, "mean_difference": 0.68, "mean_absolute_difference_as_percent_of_the_mean_size": 55.1, "mean_absolute_difference_in_changes_between_members_as_percent_of_their_mean_size": 60.1}}}, {"quantity": "the energy for the atom to leave with its ligands, in eV", "methods_and_checks": ["A model of a step in thermal atomic layer etching. Materials and reagents are varied systematically, so this pair needn't be a known or workable etch. Each value is the energy of its equation's right side less the left, so a large positive one is a very unfavourable step. What isn't in square brackets is a gas. Each gas is the one written molecule, though some would condense or form dimers, as those of Al and Ga do strongly. Plane-wave PAW DFT, with no zero-point terms. Learned potentials proposed the structures, r²SCAN+rVV10 converged them, and any other method is a single point on those. RPBE has no dispersion term, so can put a state that dispersion binds, as it does a large adsorbed molecule, far too high. This sort of step hasn't been checked against measurements on surfaces. With two or more ligands on the atom, one search alone can miss a far lower form. "], "members": [{"member": "1", "note": "[Al with 1 py] → [vacancy] + AlF₃(py). With 1 py, 1 of the surface's own F has gone to a new site, and that state's energy includes this, on which the methods can differ much. By a learned potential, the surface with 1 py on its Al atom is metastable by about 0.4 eV. In r²SCAN+rVV10 the vacancy can heal by 0.8 eV.", "r²SCAN+rVV10": 5.7, "HSE06-D3(BJ)": 5.2, "rev-vdW-DF2": 4.72, "RPBE": 2.62, "ωB97M-V": 5.51}, {"member": "2", "note": "[Al with 2 py] → [vacancy] + AlF₃(py)₂. With 2 py, the Al atom has moved 2.8 Å from its site, and is already partly removed. By a learned potential, the surface with 2 py on its Al atom is metastable by about 1.4 eV. In r²SCAN+rVV10 the vacancy can heal by 0.8 eV.", "r²SCAN+rVV10": 5.33, "HSE06-D3(BJ)": 4.94, "rev-vdW-DF2": 4.57, "RPBE": 2.49, "ωB97M-V": 5.2}], "agreement": {"margin": 0.03, "all methods but RPBE": {"on_each_member's_sign": {"agree": 2, "disagree": 0}, "on_each_pair's_order": {"agree": 1, "disagree": 0}}, "all methods": {"on_each_member's_sign": {"agree": 2, "disagree": 0}, "on_each_pair's_order": {"agree": 1, "disagree": 0}}, "HSE06-D3(BJ) against r²SCAN+rVV10": {"on_each_member's_sign": {"agree": 2, "disagree": 0}, "on_each_pair's_order": {"agree": 1, "disagree": 0}, "mean_difference": -0.445, "mean_absolute_difference_as_percent_of_the_mean_size": 8.1, "mean_absolute_difference_in_changes_between_members_as_percent_of_their_mean_size": 29.7}, "rev-vdW-DF2 against r²SCAN+rVV10": {"on_each_member's_sign": {"agree": 2, "disagree": 0}, "on_each_pair's_order": {"agree": 1, "disagree": 0}, "mean_difference": -0.87, "mean_absolute_difference_as_percent_of_the_mean_size": 15.8, "mean_absolute_difference_in_changes_between_members_as_percent_of_their_mean_size": 59.5}, "ωB97M-V against r²SCAN+rVV10": {"on_each_member's_sign": {"agree": 2, "disagree": 0}, "on_each_pair's_order": {"agree": 1, "disagree": 0}, "mean_difference": -0.16, "mean_absolute_difference_as_percent_of_the_mean_size": 2.9, "mean_absolute_difference_in_changes_between_members_as_percent_of_their_mean_size": 16.2}, "RPBE against r²SCAN+rVV10": {"on_each_member's_sign": {"agree": 2, "disagree": 0}, "on_each_pair's_order": {"agree": 1, "disagree": 0}, "mean_difference": -2.96, "mean_absolute_difference_as_percent_of_the_mean_size": 53.7, "mean_absolute_difference_in_changes_between_members_as_percent_of_their_mean_size": 64.9}}}, {"quantity": "the energy of the whole removal from this site, in eV", "methods_and_checks": ["A model of a step in thermal atomic layer etching. Materials and reagents are varied systematically, so this pair needn't be a known or workable etch. Each value is the energy of its equation's right side less the left, so a large positive one is a very unfavourable step. What isn't in square brackets is a gas. Each gas is the one written molecule, though some would condense or form dimers, as those of Al and Ga do strongly. Plane-wave PAW DFT, with no zero-point terms. Learned potentials proposed the structures, r²SCAN+rVV10 converged them, and any other method is a single point on those. RPBE has no dispersion term, so can put a state that dispersion binds, as it does a large adsorbed molecule, far too high. This sort of step hasn't been checked against measurements on surfaces. With two or more ligands on the atom, one search alone can miss a far lower form. "], "members": [{"member": "1", "note": "[surface] + pyridine → [vacancy] + AlF₃(py). In r²SCAN+rVV10 the vacancy can heal by 0.8 eV.", "r²SCAN+rVV10": 3.75, "HSE06-D3(BJ)": 3.36, "rev-vdW-DF2": 2.98, "RPBE": 1.79, "ωB97M-V": 3.59}, {"member": "2", "note": "[surface] + 2 pyridine → [vacancy] + AlF₃(py)₂. In r²SCAN+rVV10 the vacancy can heal by 0.8 eV.", "r²SCAN+rVV10": 2.86, "HSE06-D3(BJ)": 2.56, "rev-vdW-DF2": 2.21, "RPBE": 1.38, "ωB97M-V": 2.75}], "agreement": {"margin": 0.03, "all methods but RPBE": {"on_each_member's_sign": {"agree": 2, "disagree": 0}, "on_each_pair's_order": {"agree": 1, "disagree": 0}}, "all methods": {"on_each_member's_sign": {"agree": 2, "disagree": 0}, "on_each_pair's_order": {"agree": 1, "disagree": 0}}, "HSE06-D3(BJ) against r²SCAN+rVV10": {"on_each_member's_sign": {"agree": 2, "disagree": 0}, "on_each_pair's_order": {"agree": 1, "disagree": 0}, "mean_difference": -0.345, "mean_absolute_difference_as_percent_of_the_mean_size": 10.4, "mean_absolute_difference_in_changes_between_members_as_percent_of_their_mean_size": 10.1}, "rev-vdW-DF2 against r²SCAN+rVV10": {"on_each_member's_sign": {"agree": 2, "disagree": 0}, "on_each_pair's_order": {"agree": 1, "disagree": 0}, "mean_difference": -0.71, "mean_absolute_difference_as_percent_of_the_mean_size": 21.5, "mean_absolute_difference_in_changes_between_members_as_percent_of_their_mean_size": 13.5}, "ωB97M-V against r²SCAN+rVV10": {"on_each_member's_sign": {"agree": 2, "disagree": 0}, "on_each_pair's_order": {"agree": 1, "disagree": 0}, "mean_difference": -0.135, "mean_absolute_difference_as_percent_of_the_mean_size": 4.1, "mean_absolute_difference_in_changes_between_members_as_percent_of_their_mean_size": 5.6}, "RPBE against r²SCAN+rVV10": {"on_each_member's_sign": {"agree": 2, "disagree": 0}, "on_each_pair's_order": {"agree": 1, "disagree": 0}, "mean_difference": -1.72, "mean_absolute_difference_as_percent_of_the_mean_size": 52.0, "mean_absolute_difference_in_changes_between_members_as_percent_of_their_mean_size": 53.9}}}, {"quantity": "the energy of the whole removal from the bulk crystal, in eV", "methods_and_checks": ["A model of a step in thermal atomic layer etching. Materials and reagents are varied systematically, so this pair needn't be a known or workable etch. Each value is the energy of its equation's right side less the left, so a large positive one is a very unfavourable step. What isn't in square brackets is a gas. Each gas is the one written molecule, though some would condense or form dimers, as those of Al and Ga do strongly. Plane-wave PAW DFT, with no zero-point terms. Learned potentials proposed the structures, r²SCAN+rVV10 converged them, and any other method is a single point on those. RPBE has no dispersion term, so can put a state that dispersion binds, as it does a large adsorbed molecule, far too high. This sort of step hasn't been checked against measurements on surfaces. With two or more ligands on the atom, one search alone can miss a far lower form. "], "members": [{"member": "1", "note": "[Al's share of the crystal] + pyridine → AlF₃(py).", "r²SCAN+rVV10": 1.42, "HSE06-D3(BJ)": 1.2, "rev-vdW-DF2": 0.99, "RPBE": 0.28, "ωB97M-V": 1.33}, {"member": "2", "note": "[Al's share of the crystal] + 2 pyridine → AlF₃(py)₂.", "r²SCAN+rVV10": 0.53, "HSE06-D3(BJ)": 0.4, "rev-vdW-DF2": 0.23, "RPBE": -0.12, "ωB97M-V": 0.48}], "agreement": {"margin": 0.03, "all methods but RPBE": {"on_each_member's_sign": {"agree": 2, "disagree": 0}, "on_each_pair's_order": {"agree": 1, "disagree": 0}}, "all methods": {"on_each_member's_sign": {"agree": 1, "disagree": 1}, "on_each_pair's_order": {"agree": 1, "disagree": 0}}, "HSE06-D3(BJ) against r²SCAN+rVV10": {"on_each_member's_sign": {"agree": 2, "disagree": 0}, "on_each_pair's_order": {"agree": 1, "disagree": 0}, "mean_difference": -0.175, "mean_absolute_difference_as_percent_of_the_mean_size": 17.9, "mean_absolute_difference_in_changes_between_members_as_percent_of_their_mean_size": 10.1}, "rev-vdW-DF2 against r²SCAN+rVV10": {"on_each_member's_sign": {"agree": 2, "disagree": 0}, "on_each_pair's_order": {"agree": 1, "disagree": 0}, "mean_difference": -0.365, "mean_absolute_difference_as_percent_of_the_mean_size": 37.4, "mean_absolute_difference_in_changes_between_members_as_percent_of_their_mean_size": 14.6}, "ωB97M-V against r²SCAN+rVV10": {"on_each_member's_sign": {"agree": 2, "disagree": 0}, "on_each_pair's_order": {"agree": 1, "disagree": 0}, "mean_difference": -0.07, "mean_absolute_difference_as_percent_of_the_mean_size": 7.2, "mean_absolute_difference_in_changes_between_members_as_percent_of_their_mean_size": 4.5}, "RPBE against r²SCAN+rVV10": {"on_each_member's_sign": {"agree": 1, "disagree": 1}, "on_each_pair's_order": {"agree": 1, "disagree": 0}, "mean_difference": -0.895, "mean_absolute_difference_as_percent_of_the_mean_size": 91.8, "mean_absolute_difference_in_changes_between_members_as_percent_of_their_mean_size": 55.1}}}]}